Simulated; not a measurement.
{"material": "F-43m VFeSb(110) on Fm-3m ZrO₂(110)", "family": "junctions of semiconductors and insulators", "design": {"substrate": "ZrO2 Fm-3m", "film": "VFeSb", "fit": 1}, "method": "One abrupt interface between two stoichiometric slabs in vacuum, at 0 K, with the film strained to the substrate. Indices are on the axes of each space group's standard setting. Each crystal was relaxed beforehand in r²SCAN+rVV10 in VASP. The learned potential PET-MAD ranked its faces and endings, and with D3 chose the arrangement, and but for magnetic metals and some other magnets set the film's thinning and inner displacements and each slab's far face, which DFT holds as they are. r²SCAN+rVV10 in our DFT code (PAW, 480 eV, dipole correction) relaxed up to 6 Å on each side of the interface, and the same atoms of each slab alone, for up to three pairs of endings. The values are those of the pair with the highest work of separation less the cost of its two cuts, which is the potential's less what the bare slabs gain in DFT. Band edges are those of the unstrained bulk crystals in HSE06, plus any spin–orbit shift from r²SCAN in VASP, lined up by the atoms' potentials in each slab's middle, and followed to the interface along any field there.", "check_against_measurements": {"summary": "The valence offsets were compared with published measurements on 103 pairs, whatever face was measured, and the conduction offsets on 40, many of them derived from measured gaps. They were 0.91 and 0.93 eV off (root mean square). Half of the valence offsets were within 0.38 eV, but 19 missed by over 1 eV, and the worst by 3.9 eV. Sorted afterwards, those with a face that is said to be made neutral by a partly filled plane, or with a warning of a field, did no better than predicting no change, and those with a gap of over 6 eV were about 1.2 eV off. The work and the dipole are unchecked. About a fifth of the library was added after this comparison: most of its magnets, ordered alloys and semimetals, every crystal of over 24 atoms, and those with Pr, Nd or a noble gas.", "properties": {"valence offset": {"bar": "missed, with a mean error in a change of 0.92 eV, against a bar of 0.35 and 1.76 for predicting no change", "least_change_taken_as_resolved": "0.95 eV"}, "conduction offset": {"bar": "missed, with a mean error in a change of 0.70 eV, against a bar of 0.35 and 1.42 for predicting no change", "least_change_taken_as_resolved": "0.95 eV"}}}, "known_limit": "Our DFT code often warns that a k-mesh, which is shifted off Γ, lacks the crystal's symmetry. For 107 bulk crystals with that warning, the HSE06 gaps were within 0.1 eV of VASP's. Its effect on the slabs is untested.", "warnings": ["Nothing tests how far the two crystals would react in time, or whether this interface could be grown. Other faces, endings or oxygen contents can give very different values."], "caution": "Some of these results are doubtful; see the notes after them.", "substrate": {"formula": "ZrO2", "space_group": "Fm-3m", "lattice_lengths_A": [5.081, 5.081, 5.081], "face": "(110)", "cells_in_the_ending": 1, "outer_planes_before_relaxing": "ZrO₂, ZrO₂ at 1.8 Å", "on_the_relaxed_bare_face": "each element's outermost atom lies at a depth of 0.0 Å for O and 0.3 Å for Zr", "hse06_gap_eV": 5.0, "r2scan_rvv10_gap_without_spin_orbit_coupling_eV": 3.89, "spin_orbit_coupling_included": true, "bare_ionisation_energy_eV": 6.53, "bare_electron_affinity_eV": 1.54}, "film": {"formula": "VFeSb", "space_group": "F-43m", "lattice_lengths_A": [5.738, 5.738, 5.738], "face": "(110)", "cells_in_the_ending": 1, "outer_planes_before_relaxing": "VFeSb, VFeSb at 2.0 Å", "on_the_relaxed_bare_face": "each element's outermost atom lies at a depth of 0.0 Å for Sb, 0.4 Å for V and 0.5 Å for Fe", "note": "The lattice lengths are the unstrained crystal's, and the bare levels the strained film's.", "hse06_gap_eV": 1.44, "r2scan_rvv10_gap_without_spin_orbit_coupling_eV": 0.6, "spin_orbit_coupling_included": true, "bare_ionisation_energy_eV": 4.91, "bare_electron_affinity_eV": 3.46}, "fit": "3 cells of VFeSb(110) on 4 of ZrO₂(110), with [1-1-2] along [1-10], in 73.0 Å² and 231 atoms; the film is strained by +2.2% and +2.2% in the plane and −2.3% along its normal", "values": {"valence_offset_eV": 3.04, "conduction_offset_eV": -0.52, "work_of_separation_J_per_m2": 1.75, "shortest_distance_across_A": 1.86, "interface_dipole_eV": 1.41, "alignment": "straddling (type I), with the lower conduction edge in VFeSb and the higher valence edge in VFeSb"}, "standard_errors": {}, "definitions": {"valence_offset_eV": "The film's valence edge less the substrate's.", "conduction_offset_eV": "The film's conduction edge less the substrate's.", "work_of_separation_J_per_m2": "The energy to part the interface into two relaxed slabs, with the film still strained.", "shortest_distance_across_A": "The shortest distance between an atom of the substrate and one of the film.", "interface_dipole_eV": "How far joining raises the film's levels against the substrate's, from where a common vacuum level puts them."}, "search": ["the learned potential PET-MAD, with D3's dispersion, relaxed 32 placings, and has a work of separation of 1.93 J/m² for this one", "ZrO₂ ends, before relaxing and in one cell of its face, in ZrO₂, ZrO₂ at 1.8 Å", "VFeSb ends, before relaxing and in one cell of its face, in VFeSb, VFeSb at 2.0 Å"], "other_endings": [], "bonding": "shortest distance across 1.86 Å (V–O, the film's atom first); contacts within 1.17 times their covalent radii and 0.7 Å of both atoms' shortest: V–O 4.1 per nm² at 1.86–2.06 Å, Fe–O 4.1 per nm² at 1.97–2.25 Å, Fe–Zr 1.4 per nm² at 2.64 Å, Sb–Zr 4.1 per nm² at 2.92–3.49 Å", "structure": {"cell_A": [[7.185, 0.0, 0.0], [0.0, 10.161, 0.0], [0.0, 0.0, 53.76]], "symbols": "Zr O O Zr O O Zr O O Zr O O Zr O O Zr O O Zr O O Zr O O Zr O O Zr O O Zr O O Zr O O Zr O O Zr O O Zr O O Zr O O Zr O O Zr O O Zr O O Zr O O Zr O O Zr O O Zr O O Zr O O Zr O O Zr O O Zr O O Zr O O Zr O O Zr O O Zr O O Zr O O Zr O O Zr O O Zr O O Zr O O Zr O O Zr O O Zr O O Zr O O Zr O O Zr O O Zr O O Zr O O V Fe Sb V Fe Sb V Fe Sb V Fe Sb V Fe Sb V Fe Sb V Fe Sb V Fe Sb V Fe Sb V Fe Sb V Fe Sb V Fe Sb V Fe Sb V Fe Sb V Fe Sb V Fe Sb V Fe Sb V Fe Sb V Fe Sb V Fe Sb V Fe Sb V Fe Sb V Fe Sb V Fe Sb V Fe Sb V Fe Sb V Fe Sb V Fe Sb V Fe Sb V Fe Sb V Fe Sb V Fe Sb V Fe Sb", "substrate_atoms": 132, "positions_from_the_learned_potential_A": [[0.0, 10.16, 6.89], [1.8, 1.23, 6.63], [1.8, 3.86, 6.63], [1.8, 2.54, 8.28], [0.0, 3.8, 8.46], [0.0, 1.27, 8.46], [7.18, 0.0, 10.33], [1.8, 1.27, 10.26], [1.8, 3.82, 10.26], [1.8, 2.54, 12.05], [0.0, 3.81, 12.05], [0.0, 1.27, 12.05], [0.0, 0.0, 13.84], [1.8, 1.27, 13.84], [1.8, 3.81, 13.84], [1.8, 2.54, 15.64], [0.0, 3.81, 15.64], [0.0, 1.27, 15.64], [0.0, 0.0, 17.43], [1.8, 1.27, 17.43], [1.8, 3.81, 17.43], [1.8, 2.54, 19.23], [0.0, 3.81, 19.23], [0.0, 1.27, 19.23], [0.02, 10.15, 20.98], [1.76, 1.29, 20.91], [1.83, 3.87, 21.0], [1.83, 2.52, 22.65], [0.05, 3.72, 22.68], [0.2, 1.17, 22.94], [6.95, 10.03, 24.52], [2.74, 1.19, 25.88], [1.8, 3.56, 24.44], [0.0, 5.08, 6.89], [1.8, 6.31, 6.63], [1.8, 8.94, 6.63], [1.8, 7.62, 8.28], [0.0, 8.88, 8.46], [0.0, 6.35, 8.46], [7.18, 5.08, 10.33], [1.8, 6.35, 10.26], [1.8, 8.9, 10.26], [1.8, 7.62, 12.05], [0.0, 8.89, 12.05], [0.0, 6.35, 12.05], [0.0, 5.08, 13.84], [1.8, 6.35, 13.84], [1.8, 8.89, 13.84], [1.8, 7.62, 15.64], [0.0, 8.89, 15.64], [0.0, 6.35, 15.64], [0.0, 5.08, 17.43], [1.8, 6.35, 17.43], [1.8, 8.89, 17.43], [1.8, 7.62, 19.23], [0.0, 8.89, 19.23], [0.0, 6.35, 19.23], [7.17, 5.08, 20.96], [1.84, 6.38, 21.21], [1.79, 8.94, 21.04], [1.7, 7.54, 22.94], [0.01, 8.77, 22.82], [6.99, 6.24, 22.92], [0.15, 4.91, 24.52], [1.89, 6.16, 24.41], [1.64, 9.03, 24.91], [3.59, 10.16, 6.89], [5.39, 1.23, 6.63], [5.39, 3.86, 6.63], [5.39, 2.54, 8.28], [3.59, 3.8, 8.46], [3.59, 1.27, 8.46], [3.59, 0.0, 10.33], [5.39, 1.27, 10.26], [5.39, 3.82, 10.26], [5.39, 2.54, 12.05], [3.59, 3.81, 12.05], [3.59, 1.27, 12.05], [3.59, 0.0, 13.84], [5.39, 1.27, 13.84], [5.39, 3.81, 13.84], [5.39, 2.54, 15.64], [3.59, 3.81, 15.64], [3.59, 1.27, 15.64], [3.59, 0.0, 17.43], [5.39, 1.27, 17.43], [5.39, 3.81, 17.43], [5.39, 2.54, 19.23], [3.59, 3.81, 19.23], [3.59, 1.27, 19.23], [3.53, 0.0, 20.98], [5.35, 1.3, 21.16], [5.42, 3.88, 21.0], [5.53, 2.59, 22.86], [3.66, 3.48, 22.73], [3.05, 0.84, 22.96], [3.64, 9.96, 24.62], [5.24, 1.08, 24.24], [5.47, 3.99, 24.48], [3.59, 5.08, 6.89], [5.39, 6.31, 6.63], [5.39, 8.94, 6.63], [5.39, 7.62, 8.28], [3.59, 8.88, 8.46], [3.59, 6.35, 8.46], [3.59, 5.08, 10.33], [5.39, 6.35, 10.26], [5.39, 8.9, 10.26], [5.39, 7.62, 12.05], [3.59, 8.89, 12.05], [3.59, 6.35, 12.05], [3.59, 5.08, 13.84], [5.39, 6.35, 13.84], [5.39, 8.89, 13.84], [5.39, 7.62, 15.64], [3.59, 8.89, 15.64], [3.59, 6.35, 15.64], [3.59, 5.08, 17.43], [5.39, 6.35, 17.43], [5.39, 8.89, 17.43], [5.39, 7.62, 19.23], [3.59, 8.89, 19.23], [3.59, 6.35, 19.23], [3.66, 5.06, 21.0], [5.41, 6.41, 20.96], [5.34, 8.93, 21.1], [5.35, 7.57, 22.74], [3.51, 8.56, 22.98], [4.02, 6.0, 22.99], [3.47, 4.73, 24.6], [6.45, 6.33, 25.79], [5.41, 8.64, 24.73], [3.39, 2.15, 46.72], [1.02, 1.29, 46.71], [5.77, 0.47, 47.13], [7.1, 2.07, 45.06], [4.61, 1.29, 44.99], [4.7, 3.77, 44.85], [3.48, 2.09, 42.91], [1.06, 1.26, 42.89], [5.88, 0.39, 43.01], [7.1, 2.07, 40.98], [4.67, 1.25, 40.98], [4.72, 3.75, 40.98], [3.51, 2.07, 39.0], [1.08, 1.25, 38.99], [5.92, 0.37, 38.99], [7.1, 2.07, 37.01], [4.67, 1.25, 37.01], [4.72, 3.75, 37.01], [3.51, 2.07, 35.03], [1.08, 1.25, 35.03], [5.92, 0.37, 35.03], [7.1, 2.07, 33.05], [4.67, 1.25, 33.05], [4.72, 3.75, 33.05], [3.51, 2.05, 31.1], [1.06, 1.25, 31.06], [5.93, 0.33, 31.1], [7.13, 2.04, 29.16], [4.65, 1.23, 29.19], [4.76, 3.72, 29.24], [3.44, 2.19, 27.27], [1.18, 1.0, 27.03], [5.9, 0.43, 27.23], [5.79, 5.54, 46.72], [3.41, 4.68, 46.71], [0.98, 3.86, 47.13], [2.31, 5.46, 45.06], [7.0, 4.68, 44.99], [7.1, 7.15, 44.85], [5.87, 5.48, 42.91], [3.45, 4.65, 42.89], [1.09, 3.78, 43.01], [2.31, 5.45, 40.98], [7.07, 4.64, 40.98], [7.11, 7.14, 40.98], [5.91, 5.45, 39.0], [3.47, 4.64, 38.99], [1.12, 3.75, 38.99], [2.31, 5.45, 37.01], [7.07, 4.64, 37.01], [7.11, 7.14, 37.01], [5.91, 5.45, 35.03], [3.47, 4.64, 35.03], [1.12, 3.75, 35.03], [2.31, 5.45, 33.05], [7.07, 4.64, 33.05], [7.11, 7.14, 33.05], [5.95, 5.49, 31.06], [3.46, 4.65, 31.13], [1.14, 3.76, 31.08], [2.32, 5.47, 29.08], [7.06, 4.68, 29.15], [7.13, 7.2, 28.94], [5.76, 5.37, 27.22], [3.55, 4.56, 27.29], [1.06, 3.71, 27.17], [1.0, 8.92, 46.72], [5.81, 8.07, 46.71], [3.37, 7.24, 47.13], [4.7, 8.85, 45.06], [2.21, 8.07, 44.99], [2.31, 0.38, 44.85], [1.08, 8.87, 42.91], [5.85, 8.04, 42.89], [3.49, 7.16, 43.01], [4.71, 8.84, 40.98], [2.28, 8.02, 40.98], [2.32, 0.37, 40.98], [1.12, 8.84, 39.0], [5.87, 8.02, 38.99], [3.52, 7.14, 38.99], [4.71, 8.84, 37.01], [2.28, 8.02, 37.01], [2.32, 0.37, 37.01], [1.12, 8.84, 35.03], [5.87, 8.02, 35.03], [3.52, 7.14, 35.03], [4.71, 8.84, 33.05], [2.28, 8.02, 33.05], [2.32, 0.37, 33.05], [1.13, 8.8, 31.04], [5.89, 8.0, 30.99], [3.53, 7.14, 31.07], [4.7, 8.82, 29.08], [2.32, 8.01, 29.08], [2.33, 0.33, 29.12], [1.17, 8.96, 26.87], [6.09, 8.03, 26.7], [3.52, 7.14, 27.04]], "relaxed_positions_A": [[0.0, 10.16, 6.89], [1.8, 1.23, 6.63], [1.8, 3.86, 6.63], [1.8, 2.54, 8.28], [0.0, 3.8, 8.46], [0.0, 1.27, 8.46], [7.18, 0.0, 10.33], [1.8, 1.27, 10.26], [1.8, 3.82, 10.26], [1.8, 2.54, 12.05], [0.0, 3.81, 12.05], [0.0, 1.27, 12.05], [0.0, 0.0, 13.84], [1.8, 1.27, 13.84], [1.8, 3.81, 13.84], [1.8, 2.54, 15.64], [0.0, 3.81, 15.64], [0.0, 1.27, 15.64], [0.0, 0.0, 17.43], [1.8, 1.27, 17.43], [1.8, 3.81, 17.43], [1.8, 2.54, 19.23], [0.0, 3.81, 19.23], [0.0, 1.27, 19.23], [0.02, 10.16, 21.03], [1.77, 1.31, 20.9], [1.83, 3.89, 20.98], [1.82, 2.52, 22.66], [0.06, 3.71, 22.67], [0.21, 1.15, 22.94], [6.93, 9.99, 24.56], [2.76, 1.06, 25.9], [1.82, 3.54, 24.45], [0.0, 5.08, 6.89], [1.8, 6.31, 6.63], [1.8, 8.94, 6.63], [1.8, 7.62, 8.28], [0.0, 8.88, 8.46], [0.0, 6.35, 8.46], [7.18, 5.08, 10.33], [1.8, 6.35, 10.26], [1.8, 8.9, 10.26], [1.8, 7.62, 12.05], [0.0, 8.89, 12.05], [0.0, 6.35, 12.05], [0.0, 5.08, 13.84], [1.8, 6.35, 13.84], [1.8, 8.89, 13.84], [1.8, 7.62, 15.64], [0.0, 8.89, 15.64], [0.0, 6.35, 15.64], [0.0, 5.08, 17.43], [1.8, 6.35, 17.43], [1.8, 8.89, 17.43], [1.8, 7.62, 19.23], [0.0, 8.89, 19.23], [0.0, 6.35, 19.23], [7.19, 5.09, 21.01], [1.85, 6.41, 21.19], [1.77, 8.96, 21.01], [1.68, 7.56, 22.99], [-0.02, 8.77, 22.79], [6.99, 6.24, 22.92], [0.16, 4.91, 24.56], [1.89, 6.13, 24.39], [1.63, 8.97, 24.82], [3.59, 10.16, 6.89], [5.39, 1.23, 6.63], [5.39, 3.86, 6.63], [5.39, 2.54, 8.28], [3.59, 3.8, 8.46], [3.59, 1.27, 8.46], [3.59, 0.0, 10.33], [5.39, 1.27, 10.26], [5.39, 3.82, 10.26], [5.39, 2.54, 12.05], [3.59, 3.81, 12.05], [3.59, 1.27, 12.05], [3.59, 0.0, 13.84], [5.39, 1.27, 13.84], [5.39, 3.81, 13.84], [5.39, 2.54, 15.64], [3.59, 3.81, 15.64], [3.59, 1.27, 15.64], [3.59, 0.0, 17.43], [5.39, 1.27, 17.43], [5.39, 3.81, 17.43], [5.39, 2.54, 19.23], [3.59, 3.81, 19.23], [3.59, 1.27, 19.23], [3.52, -0.02, 21.04], [5.35, 1.32, 21.13], [5.43, 3.9, 20.98], [5.54, 2.58, 22.87], [3.66, 3.47, 22.69], [3.05, 0.84, 22.95], [3.64, 9.92, 24.62], [5.24, 1.03, 24.17], [5.47, 3.97, 24.46], [3.59, 5.08, 6.89], [5.39, 6.31, 6.63], [5.39, 8.94, 6.63], [5.39, 7.62, 8.28], [3.59, 8.88, 8.46], [3.59, 6.35, 8.46], [3.59, 5.08, 10.33], [5.39, 6.35, 10.26], [5.39, 8.9, 10.26], [5.39, 7.62, 12.05], [3.59, 8.89, 12.05], [3.59, 6.35, 12.05], [3.59, 5.08, 13.84], [5.39, 6.35, 13.84], [5.39, 8.89, 13.84], [5.39, 7.62, 15.64], [3.59, 8.89, 15.64], [3.59, 6.35, 15.64], [3.59, 5.08, 17.43], [5.39, 6.35, 17.43], [5.39, 8.89, 17.43], [5.39, 7.62, 19.23], [3.59, 8.89, 19.23], [3.59, 6.35, 19.23], [3.66, 5.06, 21.06], [5.41, 6.42, 20.94], [5.34, 8.94, 21.07], [5.35, 7.58, 22.74], [3.51, 8.58, 22.88], [4.04, 5.99, 22.99], [3.49, 4.71, 24.64], [6.49, 6.3, 25.8], [5.38, 8.58, 24.7], [3.38, 2.14, 46.76], [1.0, 1.28, 46.75], [5.75, 0.46, 47.17], [7.08, 2.06, 45.1], [4.59, 1.28, 45.03], [4.68, 3.75, 44.89], [3.46, 2.08, 42.95], [1.04, 1.25, 42.93], [5.87, 0.38, 43.05], [7.09, 2.05, 41.02], [4.65, 1.23, 41.02], [4.7, 3.74, 41.02], [3.49, 2.05, 39.04], [1.06, 1.23, 39.04], [5.9, 0.35, 39.04], [7.09, 2.05, 37.06], [4.65, 1.23, 37.05], [4.7, 3.74, 37.05], [3.49, 2.05, 35.07], [1.06, 1.23, 35.07], [5.9, 0.35, 35.07], [7.09, 2.05, 33.09], [4.65, 1.23, 33.09], [4.7, 3.74, 33.09], [3.48, 2.05, 31.13], [1.06, 1.23, 31.08], [5.91, 0.32, 31.13], [7.12, 2.0, 29.17], [4.64, 1.21, 29.19], [4.74, 3.7, 29.24], [3.47, 2.11, 27.28], [1.16, 0.95, 27.05], [5.88, 0.4, 27.23], [5.77, 5.52, 46.76], [3.39, 4.66, 46.75], [0.96, 3.84, 47.17], [2.29, 5.45, 45.1], [6.98, 4.66, 45.03], [7.08, 7.14, 44.89], [5.86, 5.46, 42.95], [3.44, 4.63, 42.93], [1.08, 3.76, 43.05], [2.3, 5.44, 41.02], [7.05, 4.62, 41.02], [7.1, 7.13, 41.02], [5.89, 5.44, 39.04], [3.46, 4.62, 39.04], [1.11, 3.74, 39.04], [2.3, 5.44, 37.06], [7.05, 4.62, 37.05], [7.1, 7.13, 37.05], [5.89, 5.44, 35.07], [3.46, 4.62, 35.07], [1.11, 3.74, 35.07], [2.3, 5.44, 33.09], [7.05, 4.62, 33.09], [7.1, 7.13, 33.09], [5.91, 5.47, 31.09], [3.45, 4.62, 31.14], [1.11, 3.76, 31.11], [2.3, 5.46, 29.11], [7.03, 4.67, 29.15], [7.14, 7.2, 28.97], [5.77, 5.36, 27.24], [3.55, 4.53, 27.27], [1.06, 3.67, 27.2], [0.98, 8.91, 46.76], [5.79, 8.05, 46.75], [3.36, 7.23, 47.17], [4.69, 8.83, 45.1], [2.19, 8.05, 45.03], [2.29, 0.36, 44.89], [1.07, 8.85, 42.95], [5.83, 8.02, 42.93], [3.47, 7.15, 43.05], [4.69, 8.83, 41.02], [2.26, 8.01, 41.02], [2.31, 0.35, 41.02], [1.1, 8.83, 39.04], [5.85, 8.01, 39.04], [3.5, 7.13, 39.04], [4.69, 8.83, 37.06], [2.26, 8.01, 37.05], [2.31, 0.35, 37.05], [1.1, 8.83, 35.07], [5.85, 8.01, 35.07], [3.5, 7.13, 35.07], [4.69, 8.83, 33.09], [2.26, 8.01, 33.09], [2.31, 0.35, 33.09], [1.11, 8.79, 31.08], [5.89, 7.99, 31.03], [3.52, 7.12, 31.12], [4.69, 8.79, 29.1], [2.34, 7.98, 29.11], [2.3, 0.3, 29.14], [1.22, 8.93, 26.84], [6.04, 8.01, 26.77], [3.51, 7.13, 27.05]], "largest_force_eV_per_A": 0.074}, "notes_on_the_results": {"warnings": ["The slab of VFeSb carries a field, by which its levels are put 0.16 eV lower at the interface than in its middle. The values are less sure for that.", "Alone, the slab of VFeSb has states deep in its gap, as a face that isn't fully reconstructed does. Its bare levels, the dipole and the work may therefore be far from a real surface's, and so may the line-up where the crystals hardly bond.", "The joined cell has next to no gap in r²SCAN, so the offsets depend on how the states there are filled.", "The joined cell has rearranged, moving an atom of O in ZrO₂ by 1.6 Å, and another search could end elsewhere.", "The crystals have begun to react or mix, and the values include that. These atoms have lost at least half of their shortest bonds to their own crystal, and are bonded to the other: 2 O of ZrO₂ (from Zr to V)."]}, "run_times": ["structure search with the learned potential PET-MAD and D3 (231 atoms): 929 s on 16 vCPUs (AMD EPYC).", "r²SCAN+rVV10 potentials and edges of a bulk crystal in our DFT code, 2 runs (3 atoms): 3 to 7 s each on 16 vCPUs (AMD EPYC, Intel Xeon).", "HSE06 band edges of a bulk crystal in our DFT code, 2 runs (3 atoms): 7 to 13 s each on 16 vCPUs (AMD EPYC, Intel Xeon).", "r²SCAN+rVV10 relaxation of a slab in our DFT code, 3 runs (99 to 231 atoms): 92 to 1,566 s each on 16 vCPUs (AMD EPYC).", "r²SCAN+rVV10 single point of a slab in our DFT code, 3 runs (99 to 231 atoms): 80 to 335 s each on 16 vCPUs (AMD EPYC)."]}